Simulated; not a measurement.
{"formula": "LaTiAsO2", "space_group": "Cmcm", "property": "Bader charges", "method": {"name": "r²SCAN, with Bader's analysis of the density", "program": "our DFT code", "known_error": "In our tests on over 100 crystals, our DFT code's and VASP's mean charges of an element differed by 0.01 e in the median, and by about 0.3 e at most, in perchlorates, where our DFT code's match a calculation with all the electrons."}, "notes": ["A Bader charge is not an oxidation state: in a salt it's usually smaller, and in an alloy it also counts how the atoms share the space.", "Our own script averages the atoms' charges, and gives any maximum of the density on a bond between two like atoms of a non-metal or metalloid to those atoms.", "Electrons between the atoms, as in an electride, count as an atom's unless the density has a maximum there."], "caution": "The crystal's structure or ground state is in some doubt; see the notes after the results.", "structure": {"cell": {"a": 3.796, "b": 11.726, "c": 7.131}, "sites": [["La", "4c", 0, 0.2733, 0.25], ["Ti", "4a", 0, 0, 0], ["As", "4c", 0, 0.5441, 0.25], ["O", "8f", 0, 0.1583, 0.5503]], "relaxed_in": "r²SCAN", "starting_structure": "a guess, made by putting other elements into another crystal's structure, and relaxing or resizing it with learned potentials"}, "values": {"mean_charges_e": {"La": 2.08, "Ti": 1.86, "As": -1.33, "O": -1.31}, "mean_basin_volumes_Å3": {"La": 18.0, "Ti": 9.0, "As": 26.7, "O": 12.8}}, "ground_state": {"method": "r²SCAN", "program": "our DFT code", "energy_above_hull_meV_per_atom": 0, "magnetic_order": "none"}, "notes_on_the_results": {"notes": ["The remaining notes are on the crystal's structure and ground state.", "The ground state's bands, in r²SCAN, touch or overlap only slightly, and that functional can close a real gap."]}, "run_times": {"this_property": ["Our DFT code, r²SCAN single point with Bader charges (10 atoms, 540 k-points): 25 s on 4 vCPUs (AMD EPYC)."]}}